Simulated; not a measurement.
{"formula": "Ti5RhPt2", "space_group": "P-4m2", "property": "plasma frequency and Fermi velocity", "method": {"name": "r²SCAN", "program": "The DFT code and BoltzTraP2 26.3.1", "known_error": "In our tests on 28 metals, its plasma frequencies missed the measured ones by 13% in the median and were mostly too high, most of all in the magnets Fe and FeSn, at 1.7 and 2.6 times the measured."}, "notes": ["BoltzTraP2 interpolated the bands from 168 irreducible k-points. The sums over the Fermi surface are at 300 K, without spin–orbit coupling. The plasma frequency is Drude's, unscreened. All electrons are taken to have one mean free path λ, which isn't calculated. Correlations that make electrons heavier are left out."], "structure": {"cell": {"a": 4.97, "c": 4.986}, "sites": [["Ti", "1a", 0, 0, 0], ["Ti", "4k", 0.2516, 0.5, 0.2642], ["Rh", "1d", 0, 0, 0.5], ["Pt", "2g", 0, 0.5, 0.7753]], "relaxed_in": "r²SCAN", "starting_structure": "a guess, made by putting other elements into another crystal's structure, and relaxing or resizing it with learned potentials"}, "values": {"plasma_frequency_eV": 3.41, "rms_fermi_velocity_1e5_m_per_s": 3.26, "resistivity_times_mean_free_path_1e-16_ohm_m2": 14.6, "lowest_plasma_frequency_eV": 2.65, "highest_plasma_frequency_eV": 3.73, "resistivity_times_mean_free_path_along_best_axis_1e-16_ohm_m2": 12.1, "resistivity_times_mean_free_path_along_worst_axis_1e-16_ohm_m2": 25.6}, "ground_state": {"method": "r²SCAN", "program": "dft", "energy_above_hull_meV_per_atom": 0, "magnetic_order": "none"}, "notes_on_the_results": {"notes": ["The plasma frequency is 3.73 eV in the ab plane and 2.65 along c, with a root mean square of 3.41. On their own k-mesh, these sums have 0.64 states per eV and atom at the Fermi level.", "The resistivity times λ is 12.1 × 10⁻¹⁶ Ω m² in the ab plane and 25.6 along c, with a harmonic mean of 14.6."]}, "run_times": {"this_property": ["r²SCAN single point with band energies, 2 runs (8 atoms, 360 k-points): 20 s (bands at 70 k-points) and 29 s (bands at 168 k-points) on 4 vCPUs (AMD EPYC).", "r²SCAN single point with band energies (8 atoms, 360 k-points, bands at 320 k-points): 19 s on 16 vCPUs (AMD EPYC).", "BoltzTraP2, band interpolation and Boltzmann transport, 2 runs (8 atoms, 6 bands): 4 s (168 irreducible k-points) and 5 s (70 irreducible k-points) on 4 vCPUs (AMD EPYC).", "Together these used 8.9 vCPU-minutes."]}}